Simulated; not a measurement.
{"formula": "In2S5", "space_group": "C2/c", "property": "Bader charges", "method": {"name": "r²SCAN+rVV10, with Bader's analysis of the density", "program": "our DFT code", "known_error": "In our tests on over 100 crystals, our DFT code's and VASP's mean charges of an element differed by 0.01 e in the median, and by about 0.3 e at most, in perchlorates, where our DFT code's match a calculation with all the electrons."}, "notes": ["Sites are numbered by element in the order of the structure's list, and are given only where an element's atoms differ by 0.05 e or more.", "A Bader charge is not an oxidation state: in a salt it's usually smaller, and in an alloy it also counts how the atoms share the space.", "Our own script averages the atoms' charges, and gives any maximum of the density on a bond between two like atoms of a non-metal or metalloid to those atoms.", "The remaining notes are on the crystal's structure and ground state.", "The gap in r²SCAN+rVV10 is typically 20 to 30% too narrow, by our tests."], "caution": "The crystal's structure or ground state is in some doubt; see the notes after the results.", "structure": {"cell": {"a": 14.901, "b": 3.989, "c": 34.318, "beta": 100.05}, "sites": [["In", "8f", 0.0272, 0.2107, 0.4505], ["In", "8f", 0.1186, 0.2932, 0.6203], ["In", "8f", 0.2029, 0.1701, 0.7868], ["S", "4e", 0, 0.4041, 0.25], ["S", "8f", 0.022, 0.2026, 0.126], ["S", "8f", 0.0501, 0.2973, 0.798], ["S", "8f", 0.0713, 0.2962, 0.5413], ["S", "8f", 0.189, -0.0605, 0.9629], ["S", "8f", 0.199, 0.2315, 0.9148], ["S", "8f", 0.1913, 0.1743, 0.7083], ["S", "8f", 0.2171, -0.0791, 0.8676]], "relaxed_in": "r²SCAN+rVV10", "starting_structure": "a guess, made by putting other elements into another crystal's structure, and relaxing or resizing it with learned potentials"}, "values": {"mean_charges_e": {"In": 1.33, "S": -0.53}, "charges_of_unlike_sites_e": {"S1": -0.02, "S2": -0.86, "S3": -0.39, "S4": -0.94, "S5": -0.35, "S6": -0.02, "S7": -0.94, "S8": -0.48}, "mean_basin_volumes_Å3": {"In": 17.6, "S": 26.4}}, "ground_state": {"method": "r²SCAN+rVV10", "program": "our DFT code", "energy_above_hull_meV_per_atom": 81, "magnetic_order": "none"}, "notes_on_the_results": {"notes": ["The remaining notes are on the crystal's structure and ground state.", "The crystal's relaxation moved far from the starting structure.", "Another structure of this formula, one built by analogy with a form of In₂Te₅, in space group Cc, lies 8 meV per atom below the crystal."]}, "run_times": {"this_property": ["Our DFT code, r²SCAN+rVV10 single point with Bader charges (42 atoms, 45 k-points): 43 s on 16 vCPUs (AMD EPYC)."]}}